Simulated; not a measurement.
{"material": "I4/mcm AgAuF₄(110) on P31c Si₃N₄(10-10)", "family": "junctions of semiconductors and insulators", "design": {"substrate": "Si3N4 P31c", "film": "AgAuF4", "fit": 1}, "method": "One abrupt interface between two stoichiometric slabs in vacuum, at 0 K, with the film strained to the substrate. Indices are on the axes of each space group's standard setting. Each crystal was relaxed beforehand in r²SCAN+rVV10 in VASP. The learned potential PET-MAD ranked its faces and endings, and with D3 chose the arrangement, and but for magnetic metals and some other magnets set the film's thinning and inner displacements and each slab's far face, which DFT holds as they are. r²SCAN+rVV10 in our DFT code (PAW, 480 eV, dipole correction) relaxed up to 6 Å on each side of the interface, and the same atoms of each slab alone, for up to three pairs of endings. The values are those of the pair with the highest work of separation less the cost of its two cuts, which is the potential's less what the bare slabs gain in DFT. Band edges are those of the unstrained bulk crystals in HSE06, plus any spin–orbit shift from r²SCAN in VASP, lined up by the atoms' potentials in each slab's middle, and followed to the interface along any field there.", "check_against_measurements": {"summary": "The valence offsets were compared with published measurements on 103 pairs, whatever face was measured, and the conduction offsets on 40, many of them derived from measured gaps. They were 0.91 and 0.93 eV off (root mean square). Half of the valence offsets were within 0.38 eV, but 19 missed by over 1 eV, and the worst by 3.9 eV. Sorted afterwards, those with a face that is said to be made neutral by a partly filled plane, or with a warning of a field, did no better than predicting no change, and those with a gap of over 6 eV were about 1.2 eV off. The work and the dipole are unchecked. About a fifth of the library was added after this comparison: most of its magnets, ordered alloys and semimetals, every crystal of over 24 atoms, and those with Pr, Nd or a noble gas.", "properties": {"valence offset": {"bar": "missed, with a mean error in a change of 0.92 eV, against a bar of 0.35 and 1.76 for predicting no change", "least_change_taken_as_resolved": "0.95 eV"}, "conduction offset": {"bar": "missed, with a mean error in a change of 0.70 eV, against a bar of 0.35 and 1.42 for predicting no change", "least_change_taken_as_resolved": "0.95 eV"}}}, "known_limit": "Our DFT code often warns that a k-mesh, which is shifted off Γ, lacks the crystal's symmetry. For 107 bulk crystals with that warning, the HSE06 gaps were within 0.1 eV of VASP's. Its effect on the slabs is untested.", "warnings": ["Only those faces of Si₃N₄ that have small cells were tried, so it may have one of lower energy.", "Nothing tests how far the two crystals would react in time, or whether this interface could be grown. Other faces, endings or oxygen contents can give very different values."], "caution": "Some of these results are doubtful; see the notes after them.", "substrate": {"formula": "Si3N4", "space_group": "P31c", "lattice_lengths_A": [7.744, 7.744, 5.614], "face": "(10-10)", "cells_in_the_ending": 1, "outer_planes_before_relaxing": "Si, SiN at 0.7 Å, N₄ at 1.2 Å, Si at 1.7 Å (the cut goes through a plane of Si₂, and leaves it partly filled, with Si)", "on_the_relaxed_bare_face": "each element's outermost atom lies at a depth of 0.0 Å for Si and 0.1 Å for N", "hse06_gap_eV": 6.14, "r2scan_rvv10_gap_without_spin_orbit_coupling_eV": 5.31, "spin_orbit_coupling_included": false, "bare_ionisation_energy_eV": 6.66, "bare_electron_affinity_eV": 0.52}, "film": {"formula": "AgAuF4", "space_group": "I4/mcm", "lattice_lengths_A": [5.623, 5.623, 10.803], "face": "(110)", "cells_in_the_ending": 1, "outer_planes_before_relaxing": "Ag, F₂ at 0.6 Å, Au₂F₄ at 2.0 Å (the cut goes through a plane of Ag₂, and leaves it partly filled, with Ag)", "on_the_relaxed_bare_face": "each element's outermost atom lies at a depth of 0.0 Å for Ag, 0.1 Å for F and 1.5 Å for Au", "note": "The lattice lengths are the unstrained crystal's, and the bare levels the strained film's.", "hse06_gap_eV": 2.3, "r2scan_rvv10_gap_without_spin_orbit_coupling_eV": 1.03, "spin_orbit_coupling_included": true, "bare_ionisation_energy_eV": 6.91, "bare_electron_affinity_eV": 4.61}, "fit": "2 cells of AgAuF₄(110) on 2 of Si₃N₄(10-10), with [1-10] along [1-210], in 86.9 Å² and 312 atoms; the film is strained by +3.9% and −2.6% in the plane and −0.6% along its normal", "values": {"valence_offset_eV": 0.12, "conduction_offset_eV": -3.73, "work_of_separation_J_per_m2": 2.68, "shortest_distance_across_A": 1.57, "interface_dipole_eV": 0.37, "alignment": "between types I and II, as the two valence edges are nearly level"}, "standard_errors": {}, "definitions": {"valence_offset_eV": "The film's valence edge less the substrate's.", "conduction_offset_eV": "The film's conduction edge less the substrate's.", "work_of_separation_J_per_m2": "The energy to part the interface into two relaxed slabs, with the film still strained.", "shortest_distance_across_A": "The shortest distance between an atom of the substrate and one of the film.", "interface_dipole_eV": "How far joining raises the film's levels against the substrate's, from where a common vacuum level puts them."}, "search": ["the learned potential PET-MAD, with D3's dispersion, relaxed 32 placings of 2 pairs of endings, and has a work of separation of 2.88 J/m² for this one", "Si₃N₄ ends, before relaxing and in one cell of its face, in Si, SiN at 0.7 Å, N₄ at 1.2 Å, Si at 1.7 Å (the cut goes through a plane of Si₂, and leaves it partly filled, with Si)", "AgAuF₄ ends, before relaxing and in one cell of its face, in Ag, F₂ at 0.6 Å, Au₂F₄ at 2.0 Å (the cut goes through a plane of Ag₂, and leaves it partly filled, with Ag)"], "other_endings": ["in the same DFT with Si₃N₄ ending in N₂, Si₂N at 0.5 Å, Si at 1.1 Å, Si at 1.7 Å (the cut goes through a plane of N₄, and leaves it partly filled, with N₂), which ranks 0.51 J/m² behind: valence offset +0.39 eV, conduction offset −3.45 eV, dipole −1.14 eV and work of separation 2.40 J/m², with a bare ionisation energy of 8.43 eV for Si₃N₄ and F–Si nearest across (its joined cell's furthest atom, of F, moved 3.44 Å; less sure, for next to no gap in the joined cell, a rearranged joined cell, a rearranged bare slab and the start of a reaction or of mixing)"], "bonding": "shortest distance across 1.57 Å (F–Si, the film's atom first); contacts within 1.17 times their covalent radii and 0.7 Å of both atoms' shortest: F–Si 4.6 per nm² at 1.57–1.59 Å, Ag–N 4.6 per nm² at 1.99–2.05 Å", "structure": {"cell_A": [[0.0, 7.744, 0.0], [-11.227, 0.0, 0.0], [0.0, 0.0, 57.6]], "symbols": "Si Si N N N N N Si Si Si Si N N N N N N Si Si Si Si N N N N N Si Si Si Si N N N N N Si Si Si Si N N N N N N Si Si Si Si N N N N N Si Si Si Si N N N N N Si Si Si Si N N N N N N Si Si Si Si N N N N N Si Si Si Si N N N N N Si Si Si Si N N N N N N Si Si Si Si N N N N N Si Si Si Si N N N N N Si Si Si Si N N N N N N Si Si Si Si N N N N N Si Si Si Si N N N N N Si Si Si Si N N N N N N Si Si Si Si N N N N N Si Si Ag F F Au Au F F F F F F Ag Ag F F Au Au F F F F F F Ag Ag F F Au Au F F F F F F Ag Ag F F Au Au F F F F F F Ag Ag F F Au Au F F F F F F Ag Ag F F Au Au F F F F F F Ag Ag F F Au Au F F F F F F Ag Ag F F Au Au F F F F F F Ag Ag F F Au Au F F F F F F Ag Ag F F Au Au F F F F F F Ag Ag F F Au Au F F F F F F Ag Ag F F Au Au F F F F F F Ag", "substrate_atoms": 168, "positions_from_the_learned_potential_A": [[-0.04, 0.75, 7.0], [-2.97, 2.34, 7.63], [-4.02, 1.05, 7.14], [-1.34, 1.63, 7.47], [-3.43, 3.83, 7.28], [-5.53, 6.88, 7.49], [-2.66, 6.31, 7.85], [-3.93, 7.31, 8.1], [-1.16, 6.42, 8.61], [-1.21, 1.58, 9.29], [-2.96, 4.72, 8.59], [-1.27, 4.86, 9.29], [-2.72, 2.3, 9.44], [-4.03, 7.73, 9.77], [-1.15, 7.7, 9.79], [-5.45, 2.43, 9.78], [-4.15, 4.97, 9.91], [-0.03, 4.11, 10.22], [-4.01, 1.61, 10.31], [-4.0, 6.41, 10.86], [-1.17, 7.4, 11.46], [-5.39, 6.51, 11.88], [-2.6, 6.5, 11.86], [-0.32, 3.87, 11.95], [-4.08, 1.69, 12.03], [-1.28, 1.16, 12.33], [-0.0, 2.3, 12.6], [-0.0, 5.22, 12.99], [-2.81, 1.35, 13.15], [-2.81, 6.17, 13.54], [-4.08, 5.03, 13.81], [-1.28, 5.56, 14.11], [-3.12, 7.74, 14.19], [-5.4, 2.66, 14.29], [-2.59, 2.63, 14.31], [-3.97, 3.56, 14.72], [-1.17, 2.56, 15.3], [-1.17, 5.5, 15.84], [-2.81, 0.22, 15.87], [-1.28, 1.03, 16.12], [-2.59, 6.32, 16.4], [-3.97, 3.87, 16.42], [-1.16, 3.87, 16.42], [-5.4, 6.32, 16.44], [-4.08, 1.03, 16.73], [-0.0, 0.22, 16.97], [-3.97, 5.5, 17.0], [-3.97, 2.56, 17.54], [-1.17, 3.56, 18.12], [-5.4, 2.63, 18.54], [-2.59, 2.66, 18.56], [-0.32, 0.0, 18.66], [-4.08, 5.56, 18.73], [-1.28, 5.03, 19.04], [-0.0, 6.17, 19.31], [-0.0, 1.35, 19.69], [-2.81, 5.22, 19.86], [-2.81, 2.3, 20.24], [-4.08, 1.16, 20.51], [-1.28, 1.69, 20.8], [-3.13, 3.88, 20.89], [-5.39, 6.53, 20.98], [-2.56, 6.5, 20.99], [-3.96, 7.42, 21.42], [-1.15, 6.43, 21.99], [-1.18, 1.65, 22.54], [-2.8, 4.11, 22.59], [-1.28, 4.92, 22.84], [-2.62, 2.46, 23.08], [-3.97, 0.0, 23.09], [-1.17, 0.01, 23.07], [-5.41, 2.52, 23.14], [-4.01, 4.92, 23.51], [-11.22, 4.14, 23.74], [-4.02, 1.64, 23.65], [-3.97, 6.48, 24.31], [-1.15, 7.43, 24.78], [-5.47, 6.4, 25.09], [-2.71, 6.94, 25.39], [-0.38, 3.75, 25.38], [-4.11, 1.62, 25.38], [-1.24, 1.15, 25.66], [-11.2, 2.22, 26.03], [-2.84, 0.79, 26.17], [-5.66, 0.75, 7.0], [-8.59, 2.34, 7.63], [-9.63, 1.05, 7.14], [-6.95, 1.63, 7.47], [-9.04, 3.83, 7.28], [-11.15, 6.88, 7.49], [-8.28, 6.31, 7.85], [-9.55, 7.31, 8.1], [-6.77, 6.42, 8.61], [-6.82, 1.58, 9.29], [-8.57, 4.72, 8.59], [-6.88, 4.86, 9.29], [-8.33, 2.3, 9.44], [-9.64, 7.73, 9.77], [-6.77, 7.7, 9.79], [-11.06, 2.43, 9.78], [-9.76, 4.97, 9.91], [-5.64, 4.11, 10.22], [-9.63, 1.61, 10.31], [-9.61, 6.41, 10.86], [-6.79, 7.4, 11.46], [-11.0, 6.51, 11.88], [-8.21, 6.5, 11.86], [-5.93, 3.87, 11.95], [-9.7, 1.69, 12.03], [-6.89, 1.16, 12.33], [-5.61, 2.3, 12.6], [-5.61, 5.22, 12.99], [-8.42, 1.35, 13.15], [-8.42, 6.17, 13.54], [-9.7, 5.03, 13.81], [-6.89, 5.56, 14.11], [-8.74, 7.74, 14.19], [-11.01, 2.66, 14.29], [-8.2, 2.63, 14.31], [-9.59, 3.56, 14.72], [-6.78, 2.56, 15.3], [-6.78, 5.5, 15.84], [-8.42, 0.22, 15.87], [-6.89, 1.03, 16.12], [-8.2, 6.32, 16.4], [-9.58, 3.87, 16.42], [-6.78, 3.87, 16.42], [-11.01, 6.32, 16.44], [-9.7, 1.03, 16.73], [-5.61, 0.22, 16.97], [-9.59, 5.5, 17.0], [-9.59, 2.56, 17.54], [-6.78, 3.56, 18.12], [-11.01, 2.63, 18.54], [-8.2, 2.66, 18.56], [-5.93, 0.0, 18.66], [-9.7, 5.56, 18.73], [-6.89, 5.03, 19.04], [-5.61, 6.17, 19.31], [-5.61, 1.35, 19.69], [-8.42, 5.22, 19.86], [-8.42, 2.3, 20.24], [-9.7, 1.16, 20.51], [-6.89, 1.68, 20.8], [-8.74, 3.88, 20.89], [-10.99, 6.52, 20.98], [-8.2, 6.5, 21.0], [-9.58, 7.42, 21.43], [-6.77, 6.43, 22.0], [-6.78, 1.66, 22.55], [-8.4, 4.09, 22.6], [-6.89, 4.93, 22.86], [-8.24, 2.43, 23.08], [-9.63, 7.72, 23.11], [-6.78, 0.01, 23.07], [-11.03, 2.51, 23.1], [-9.64, 4.89, 23.5], [-5.59, 4.16, 23.79], [-9.64, 1.61, 23.64], [-9.61, 6.43, 24.32], [-6.78, 7.39, 24.76], [-11.09, 6.43, 25.16], [-8.33, 6.87, 25.37], [-5.95, 3.78, 25.43], [-9.74, 1.61, 25.36], [-6.89, 1.13, 25.66], [-5.62, 2.2, 26.03], [-8.49, 0.72, 26.11], [-5.95, 0.14, 50.6], [-7.39, 6.15, 50.46], [-10.1, 5.73, 50.47], [-8.75, 5.93, 49.06], [-8.76, 2.05, 48.8], [-4.58, 7.23, 48.8], [-7.34, 0.75, 48.8], [-10.1, 0.65, 48.82], [-1.82, 7.33, 48.82], [-10.12, 5.8, 47.66], [-7.4, 6.05, 47.65], [-0.34, 0.12, 46.97], [-5.95, 0.12, 46.82], [-7.36, 2.06, 46.26], [-10.17, 2.06, 46.25], [-8.76, 2.06, 44.89], [-8.76, 5.93, 44.89], [-10.14, 7.32, 44.89], [-1.76, 0.67, 44.89], [-4.52, 0.69, 44.89], [-7.39, 7.3, 44.9], [-10.12, 2.1, 43.48], [-7.4, 2.01, 43.48], [-5.95, 0.12, 42.91], [-0.34, 0.12, 42.92], [-7.41, 5.89, 42.35], [-10.12, 5.98, 42.35], [-8.76, 5.93, 40.94], [-8.76, 2.05, 40.94], [-4.52, 7.32, 40.93], [-7.38, 0.67, 40.94], [-10.14, 0.69, 40.93], [-1.78, 7.3, 40.94], [-10.12, 5.98, 39.53], [-7.4, 5.89, 39.53], [-0.34, 0.12, 38.96], [-5.96, 0.12, 38.96], [-7.41, 2.02, 38.4], [-10.12, 2.11, 38.39], [-8.76, 2.06, 36.98], [-8.76, 5.93, 36.98], [-10.14, 7.32, 36.98], [-1.76, 0.67, 36.99], [-4.52, 0.69, 36.98], [-7.39, 7.3, 36.99], [-10.12, 2.1, 35.57], [-7.4, 2.01, 35.58], [-5.95, 0.12, 35.0], [-0.34, 0.12, 35.01], [-7.41, 5.89, 34.44], [-10.12, 5.98, 34.44], [-8.76, 5.93, 33.03], [-8.76, 2.05, 33.03], [-4.52, 7.32, 33.03], [-7.38, 0.67, 33.03], [-10.14, 0.69, 33.02], [-1.78, 7.3, 33.04], [-10.23, 5.85, 31.74], [-7.39, 5.9, 31.63], [-0.14, 0.16, 30.99], [-6.18, 0.16, 30.9], [-6.73, 2.26, 30.03], [-10.69, 2.25, 30.23], [-8.71, 2.33, 30.09], [-8.68, 5.86, 28.82], [-9.16, 7.38, 29.93], [-2.91, 1.17, 27.71], [-5.45, 2.12, 27.59], [-6.92, 6.64, 28.67], [-10.94, 2.3, 27.58], [-8.76, 0.74, 27.65], [-0.53, 5.23, 26.75], [-0.33, 4.01, 50.6], [-1.78, 2.27, 50.46], [-4.48, 1.86, 50.47], [-3.14, 2.06, 49.06], [-3.15, 5.92, 48.8], [-10.19, 3.35, 48.8], [-1.72, 4.62, 48.8], [-4.48, 4.52, 48.82], [-7.44, 3.46, 48.82], [-4.5, 1.93, 47.66], [-1.79, 2.18, 47.65], [-5.95, 3.99, 46.97], [-0.34, 4.0, 46.82], [-1.75, 5.93, 46.26], [-4.55, 5.94, 46.25], [-3.15, 5.93, 44.89], [-3.15, 2.05, 44.89], [-4.52, 3.45, 44.89], [-7.38, 4.54, 44.89], [-10.14, 4.56, 44.89], [-1.78, 3.43, 44.9], [-4.51, 5.98, 43.48], [-1.79, 5.89, 43.48], [-0.34, 4.0, 42.91], [-5.96, 4.0, 42.92], [-1.8, 2.02, 42.35], [-4.5, 2.11, 42.35], [-3.15, 2.06, 40.94], [-3.15, 5.93, 40.94], [-10.14, 3.45, 40.93], [-1.76, 4.54, 40.94], [-4.52, 4.56, 40.93], [-7.39, 3.43, 40.94], [-4.51, 2.1, 39.53], [-1.79, 2.01, 39.53], [-5.95, 4.0, 38.96], [-0.34, 4.0, 38.96], [-1.8, 5.89, 38.4], [-4.5, 5.98, 38.39], [-3.15, 5.93, 36.98], [-3.15, 2.05, 36.98], [-4.52, 3.45, 36.98], [-7.38, 4.54, 36.99], [-10.14, 4.56, 36.98], [-1.78, 3.43, 36.99], [-4.51, 5.98, 35.57], [-1.79, 5.89, 35.58], [-0.34, 4.0, 35.0], [-5.96, 4.0, 35.01], [-1.8, 2.02, 34.44], [-4.5, 2.11, 34.44], [-3.15, 2.06, 33.03], [-3.15, 5.93, 33.03], [-10.14, 3.45, 33.03], [-1.76, 4.54, 33.03], [-4.52, 4.56, 33.02], [-7.39, 3.43, 33.04], [-4.51, 2.1, 31.64], [-1.8, 2.04, 31.62], [-5.82, 4.15, 31.08], [-0.54, 4.13, 30.87], [-1.67, 6.16, 30.57], [-4.48, 6.35, 30.46], [-3.01, 6.61, 29.21], [-3.52, 3.93, 28.51], [-5.48, 4.3, 28.7], [-8.15, 4.43, 27.64], [-10.46, 5.13, 28.9], [-1.54, 3.91, 28.25], [-4.4, 6.9, 27.81], [-1.44, 6.82, 28.01], [-5.64, 5.3, 26.79]], "relaxed_positions_A": [[-0.04, 0.75, 7.0], [-2.97, 2.34, 7.63], [-4.02, 1.05, 7.14], [-1.34, 1.63, 7.47], [-3.43, 3.83, 7.28], [-5.53, 6.88, 7.49], [-2.66, 6.31, 7.85], [-3.93, 7.31, 8.1], [-1.16, 6.42, 8.61], [-1.21, 1.58, 9.29], [-2.96, 4.72, 8.59], [-1.27, 4.86, 9.29], [-2.72, 2.3, 9.44], [-4.03, 7.73, 9.77], [-1.15, 7.7, 9.79], [-5.45, 2.43, 9.78], [-4.15, 4.97, 9.91], [-0.03, 4.11, 10.22], [-4.01, 1.61, 10.31], [-4.0, 6.41, 10.86], [-1.17, 7.4, 11.46], [-5.39, 6.51, 11.88], [-2.6, 6.5, 11.86], [-0.32, 3.87, 11.95], [-4.08, 1.69, 12.03], [-1.28, 1.16, 12.33], [-0.0, 2.3, 12.6], [-0.0, 5.22, 12.99], [-2.81, 1.35, 13.15], [-2.81, 6.17, 13.54], [-4.08, 5.03, 13.81], [-1.28, 5.56, 14.11], [-3.12, 7.74, 14.19], [-5.4, 2.66, 14.29], [-2.59, 2.63, 14.31], [-3.97, 3.56, 14.72], [-1.17, 2.56, 15.3], [-1.17, 5.5, 15.84], [-2.81, 0.22, 15.87], [-1.28, 1.03, 16.12], [-2.59, 6.32, 16.4], [-3.97, 3.87, 16.42], [-1.16, 3.87, 16.42], [-5.4, 6.32, 16.44], [-4.08, 1.03, 16.73], [-0.0, 0.22, 16.97], [-3.97, 5.5, 17.0], [-3.97, 2.56, 17.54], [-1.17, 3.56, 18.12], [-5.4, 2.63, 18.54], [-2.59, 2.66, 18.56], [-0.32, 0.0, 18.66], [-4.08, 5.56, 18.73], [-1.28, 5.03, 19.04], [-0.0, 6.17, 19.31], [-0.0, 1.35, 19.69], [-2.81, 5.22, 19.86], [-2.81, 2.3, 20.24], [-4.08, 1.16, 20.51], [-1.28, 1.69, 20.81], [-3.12, 3.88, 20.91], [-5.39, 6.52, 20.99], [-2.59, 6.5, 21.01], [-3.98, 7.42, 21.43], [-1.16, 6.44, 22.0], [-1.18, 1.65, 22.55], [-2.79, 4.1, 22.6], [-1.27, 4.93, 22.85], [-2.61, 2.45, 23.1], [-4.0, 0.0, 23.11], [-1.16, 0.01, 23.1], [-5.42, 2.52, 23.19], [-4.0, 4.91, 23.53], [-11.2, 4.15, 23.73], [-4.01, 1.64, 23.67], [-3.96, 6.47, 24.31], [-1.15, 7.43, 24.79], [-5.48, 6.38, 25.1], [-2.71, 6.94, 25.41], [-0.35, 3.77, 25.37], [-4.11, 1.61, 25.41], [-1.22, 1.16, 25.7], [-11.17, 2.23, 26.04], [-2.83, 0.8, 26.19], [-5.66, 0.75, 7.0], [-8.59, 2.34, 7.63], [-9.63, 1.05, 7.14], [-6.95, 1.63, 7.47], [-9.04, 3.83, 7.28], [-11.15, 6.88, 7.49], [-8.28, 6.31, 7.85], [-9.55, 7.31, 8.1], [-6.77, 6.42, 8.61], [-6.82, 1.58, 9.29], [-8.57, 4.72, 8.59], [-6.88, 4.86, 9.29], [-8.33, 2.3, 9.44], [-9.64, 7.73, 9.77], [-6.77, 7.7, 9.79], [-11.06, 2.43, 9.78], [-9.76, 4.97, 9.91], [-5.64, 4.11, 10.22], [-9.63, 1.61, 10.31], [-9.61, 6.41, 10.86], [-6.79, 7.4, 11.46], [-11.0, 6.51, 11.88], [-8.21, 6.5, 11.86], [-5.93, 3.87, 11.95], [-9.7, 1.69, 12.03], [-6.89, 1.16, 12.33], [-5.61, 2.3, 12.6], [-5.61, 5.22, 12.99], [-8.42, 1.35, 13.15], [-8.42, 6.17, 13.54], [-9.7, 5.03, 13.81], [-6.89, 5.56, 14.11], [-8.74, 7.74, 14.19], [-11.01, 2.66, 14.29], [-8.2, 2.63, 14.31], [-9.59, 3.56, 14.72], [-6.78, 2.56, 15.3], [-6.78, 5.5, 15.84], [-8.42, 0.22, 15.87], [-6.89, 1.03, 16.12], [-8.2, 6.32, 16.4], [-9.58, 3.87, 16.42], [-6.78, 3.87, 16.42], [-11.01, 6.32, 16.44], [-9.7, 1.03, 16.73], [-5.61, 0.22, 16.97], [-9.59, 5.5, 17.0], [-9.59, 2.56, 17.54], [-6.78, 3.56, 18.12], [-11.01, 2.63, 18.54], [-8.2, 2.66, 18.56], [-5.93, 0.0, 18.66], [-9.7, 5.56, 18.73], [-6.89, 5.03, 19.04], [-5.61, 6.17, 19.31], [-5.61, 1.35, 19.69], [-8.42, 5.22, 19.86], [-8.42, 2.3, 20.24], [-9.7, 1.16, 20.51], [-6.88, 1.7, 20.82], [-8.73, 3.88, 20.91], [-11.01, 6.52, 20.99], [-8.2, 6.5, 21.01], [-9.59, 7.42, 21.43], [-6.78, 6.43, 22.0], [-6.78, 1.66, 22.56], [-8.4, 4.1, 22.6], [-6.88, 4.93, 22.88], [-8.22, 2.45, 23.09], [-9.62, 7.72, 23.12], [-6.78, 0.02, 23.09], [-11.03, 2.5, 23.14], [-9.64, 4.9, 23.5], [-5.59, 4.19, 23.81], [-9.62, 1.62, 23.64], [-9.61, 6.43, 24.33], [-6.78, 7.39, 24.77], [-11.09, 6.41, 25.2], [-8.33, 6.88, 25.38], [-5.93, 3.8, 25.47], [-9.72, 1.6, 25.37], [-6.88, 1.12, 25.68], [-5.61, 2.2, 26.05], [-8.48, 0.73, 26.14], [-5.95, 0.17, 50.55], [-7.4, 6.17, 50.41], [-10.1, 5.76, 50.42], [-8.76, 5.96, 49.01], [-8.77, 2.08, 48.75], [-4.58, 7.25, 48.75], [-7.34, 0.78, 48.75], [-10.1, 0.68, 48.77], [-1.83, 7.35, 48.77], [-10.12, 5.83, 47.61], [-7.41, 6.07, 47.59], [-0.35, 0.14, 46.92], [-5.96, 0.15, 46.77], [-7.37, 2.08, 46.21], [-10.17, 2.09, 46.2], [-8.77, 2.09, 44.84], [-8.77, 5.95, 44.84], [-10.14, 7.35, 44.84], [-1.77, 0.69, 44.84], [-4.53, 0.71, 44.83], [-7.4, 7.33, 44.84], [-10.13, 2.13, 43.43], [-7.41, 2.04, 43.43], [-5.96, 0.15, 42.86], [-0.35, 0.15, 42.86], [-7.42, 5.91, 42.3], [-10.12, 6.01, 42.3], [-8.77, 5.96, 40.89], [-8.77, 2.08, 40.88], [-4.53, 7.35, 40.88], [-7.38, 0.69, 40.89], [-10.14, 0.71, 40.88], [-1.78, 7.33, 40.89], [-10.13, 6.0, 39.48], [-7.41, 5.91, 39.48], [-0.35, 0.15, 38.9], [-5.96, 0.15, 38.91], [-7.42, 2.04, 38.34], [-10.12, 2.14, 38.34], [-8.77, 2.09, 36.93], [-8.77, 5.95, 36.93], [-10.14, 7.35, 36.93], [-1.77, 0.69, 36.93], [-4.53, 0.71, 36.93], [-7.4, 7.33, 36.94], [-10.13, 2.13, 35.52], [-7.41, 2.04, 35.53], [-5.96, 0.15, 34.95], [-0.35, 0.15, 34.96], [-7.42, 5.91, 34.39], [-10.12, 6.01, 34.39], [-8.77, 5.96, 32.98], [-8.77, 2.08, 32.98], [-4.53, 7.35, 32.98], [-7.38, 0.69, 32.98], [-10.14, 0.71, 32.97], [-1.78, 7.33, 32.98], [-10.24, 5.87, 31.71], [-7.38, 5.91, 31.59], [-0.19, 0.17, 30.99], [-6.16, 0.18, 30.88], [-6.75, 2.26, 30.02], [-10.72, 2.23, 30.2], [-8.74, 2.34, 30.06], [-8.68, 5.85, 28.83], [-9.19, 7.36, 29.95], [-2.91, 1.16, 27.73], [-5.47, 2.13, 27.62], [-6.91, 6.61, 28.67], [-10.89, 2.36, 27.58], [-8.75, 0.73, 27.68], [-0.58, 5.22, 26.71], [-0.34, 4.04, 50.55], [-1.79, 2.3, 50.41], [-4.49, 1.89, 50.42], [-3.14, 2.08, 49.01], [-3.16, 5.95, 48.75], [-10.2, 3.38, 48.75], [-1.73, 4.65, 48.75], [-4.49, 4.55, 48.77], [-7.44, 3.48, 48.77], [-4.51, 1.96, 47.61], [-1.8, 2.2, 47.59], [-5.96, 4.02, 46.92], [-0.35, 4.02, 46.77], [-1.76, 5.95, 46.21], [-4.56, 5.96, 46.2], [-3.16, 5.96, 44.84], [-3.15, 2.08, 44.84], [-4.53, 3.48, 44.84], [-7.38, 4.56, 44.84], [-10.14, 4.58, 44.83], [-1.78, 3.46, 44.84], [-4.51, 6.0, 43.43], [-1.8, 5.91, 43.43], [-0.35, 4.02, 42.86], [-5.96, 4.02, 42.86], [-1.8, 2.04, 42.3], [-4.51, 2.14, 42.3], [-3.16, 2.09, 40.89], [-3.15, 5.95, 40.88], [-10.14, 3.48, 40.88], [-1.77, 4.56, 40.89], [-4.53, 4.58, 40.88], [-7.4, 3.46, 40.89], [-4.51, 2.13, 39.48], [-1.8, 2.04, 39.48], [-5.96, 4.02, 38.9], [-0.35, 4.02, 38.91], [-1.8, 5.91, 38.34], [-4.51, 6.01, 38.34], [-3.16, 5.96, 36.93], [-3.15, 2.08, 36.93], [-4.53, 3.48, 36.93], [-7.38, 4.56, 36.93], [-10.14, 4.58, 36.93], [-1.78, 3.46, 36.94], [-4.51, 6.0, 35.52], [-1.8, 5.91, 35.53], [-0.35, 4.02, 34.95], [-5.96, 4.02, 34.96], [-1.8, 2.04, 34.39], [-4.51, 2.14, 34.39], [-3.16, 2.09, 32.98], [-3.15, 5.95, 32.98], [-10.14, 3.48, 32.98], [-1.77, 4.56, 32.98], [-4.53, 4.58, 32.97], [-7.4, 3.46, 32.98], [-4.52, 2.11, 31.58], [-1.8, 2.05, 31.58], [-5.86, 4.15, 31.04], [-0.45, 4.14, 30.94], [-1.67, 6.1, 30.53], [-4.49, 6.36, 30.44], [-3.01, 6.58, 29.17], [-3.5, 3.91, 28.41], [-5.47, 4.33, 28.67], [-8.15, 4.42, 27.65], [-10.48, 5.13, 28.93], [-1.53, 3.88, 28.08], [-4.42, 6.94, 27.8], [-1.39, 6.79, 27.98], [-5.63, 5.32, 26.81]], "largest_force_eV_per_A": 0.039}, "notes_on_the_results": {"warnings": ["Alone, the slab of Si₃N₄ has states deep in its gap, as a face that isn't fully reconstructed does. Its bare levels, the dipole and the work may therefore be far from a real surface's, and so may the line-up where the crystals hardly bond.", "AgAuF₄'s bare levels, and so the dipole, are those of its partly filled plane, and may be far from a real surface's. So may the line-up, where the crystals hardly bond.", "The joined cell has rearranged, moving an atom of Ag in AgAuF₄ by 2.7 Å, and another search could end elsewhere.", "The crystals have begun to react or mix, and the values include that. These atoms have lost at least half of their shortest bonds to their own crystal, and are bonded to the other: 4 F of AgAuF₄ (from Au to Si)."]}, "run_times": ["structure search with the learned potential PET-MAD and D3 (312 atoms): 1,683 s on 16 vCPUs (AMD EPYC).", "r²SCAN+rVV10 potentials and edges of a bulk crystal in our DFT code, 2 runs (12 to 28 atoms): 5 to 8 s each on 16 vCPUs (AMD EPYC).", "HSE06 band edges of a bulk crystal in our DFT code, 2 runs (12 to 28 atoms): 8 to 12 s each on 16 vCPUs (AMD EPYC).", "r²SCAN+rVV10 relaxation of a slab in our DFT code, 5 runs (144 to 312 atoms): 89 to 2,086 s each on 16 vCPUs (AMD EPYC, Intel Xeon).", "r²SCAN+rVV10 single point of a slab in our DFT code, 5 runs (144 to 312 atoms): 50 to 753 s each on 16 vCPUs (AMD EPYC)."]}